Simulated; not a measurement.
{"formula": "Bi4Nb2O11", "space_group": "P-1", "property": "orbital make-up of the electronic states", "method": {"name": "r²SCAN, with Löwdin's projections of the states", "program": "our DFT code", "known_error": "In our tests on 61 crystals, our DFT code and VASP agreed within 0.05 eV on a centre and 1 point on a share nine times in ten, but another choice of orbitals often changes a share by 10 to 60% of itself, and typically moves a centre by 0.1 eV, or by 0.3 for an early metal's d and 0.7 for a metal's p."}, "notes": ["Our DFT code projects the states on free atoms' orbitals, made orthogonal by Löwdin's method, and our own script averages over energy, so counts and shares are approximate.", "A shell's centre is the mean energy of the middle 80% of its filled states, over all its element's atoms, and its marks are the means around their 10% and 90% points. Its count includes its share of the bonds, so a formally empty shell has one too.", "What a shell has below the lowest energy that is counted, as in the 2s bands of N, O and F, is left out, so its count can be short.", "Energies are from the valence-band top, and states are counted down to −12 eV, or −17 for Bi 6s. A shell may have gaps between its marks, so its centre is a mean and needn't be a level. Weight in a distant band can pull a mark far out, and the centre too.", "The shares of the highest filled and the lowest empty state are means over any states that are degenerate with them. Those within 0.3 eV can differ, since a flatter band nearby can outweigh that state.", "The rest of the states lies in shells that aren't named, such as most elements' outer s, or in no orbital, as between the atoms. Most metals' empty p shells aren't projected on, so their neighbours' counts and shares take in part of that weight.", "These states are calculated without spin–orbit coupling, which would split Bi 6p."], "values": {"filled_shells": {"Bi 6s": {"electrons_per_atom": 1.8, "centre_eV": -8.14, "lower_mark_eV": -10.0, "upper_mark_eV": -0.8}, "Bi 6p": {"electrons_per_atom": 1.3, "centre_eV": -3.69, "lower_mark_eV": -5.2, "upper_mark_eV": -1.5}, "Nb 4d": {"electrons_per_atom": 2.5, "centre_eV": -3.92, "lower_mark_eV": -5.4, "upper_mark_eV": -2.0}, "O 2p": {"electrons_per_atom": 4.9, "centre_eV": -2.64, "lower_mark_eV": -5.2, "upper_mark_eV": -0.9}}, "shares_within_0.3_eV_of_the_valence_band_top_percent": {"O 2p": 77, "Bi 6s": 17, "Bi 6p": 3, "Nb 4d": 1, "the rest": 2}, "shares_within_0.3_eV_of_the_conduction_band_bottom_percent": {"Nb 4d": 83, "O 2p": 11, "Bi 6p": 5, "the rest": 2}, "shares_of_the_highest_filled_state_percent": {"O 2p": 78, "Bi 6s": 18, "Bi 6p": 2, "Nb 4d": 1, "the rest": 2}, "shares_of_the_lowest_empty_state_percent": {"Nb 4d": 88, "O 2p": 8, "Bi 6p": 3, "the rest": 1}}, "structure": {"cell": {"a": 6.627, "b": 7.693, "c": 9.901, "alpha": 79.13, "beta": 89.81, "gamma": 89.76}, "sites": [["Bi", "2i", 0.075, 0.0537, 0.3165], ["Bi", "2i", 0.1247, 0.551, 0.3332], ["Bi", "2i", 0.2495, 0.8715, 0.0228], ["Bi", "2i", 0.2659, 0.3763, 0.0211], ["Nb", "2i", 0.4021, 0.1932, 0.6919], ["Nb", "2i", 0.41, 0.6935, 0.6834], ["O", "2i", 0.0415, 0.0907, 0.1041], ["O", "2i", 0.1027, 0.6125, 0.1187], ["O", "2i", 0.1314, 0.6517, 0.6703], ["O", "2i", 0.1333, 0.2612, 0.6492], ["O", "2i", 0.2819, 0.8523, 0.264], ["O", "2i", 0.2804, 0.2736, 0.2618], ["O", "2i", 0.3431, 0.945, 0.7128], ["O", "2i", 0.3902, 0.1754, 0.8935], ["O", "2i", 0.4128, 0.6353, 0.9024], ["O", "2i", 0.4876, 0.4525, 0.6854], ["O", "2i", 0.4923, 0.7819, 0.5001]], "relaxed_in": "r²SCAN", "starting_structure": "a guess, made by putting other elements into another crystal's structure, and relaxing or resizing it with learned potentials"}, "ground_state": {"method": "r²SCAN", "program": "our DFT code", "energy_above_hull_meV_per_atom": 0, "magnetic_order": "none"}, "notes_on_the_results": {"notes": ["The remaining notes are on the crystal's structure and ground state.", "Without spin–orbit coupling, a wide gap in r²SCAN of an oxide of Bi is typically within about 10% of the measured edge of absorption."]}, "run_times": {"this_property": ["Our DFT code, r²SCAN single point with density of states (34 atoms, 48 k-points, 432-point k-mesh for the density of states): 2.5 min on 16 vCPUs (AMD EPYC)."]}}